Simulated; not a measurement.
{"formula": "LuCm3V4O16", "space_group": "C222", "property": "orbital make-up of the electronic states", "method": {"name": "r²SCAN, with Löwdin's projections of the states", "program": "our DFT code", "known_error": "In our tests on 61 crystals, our DFT code and VASP agreed within 0.05 eV on a centre and 1 point on a share nine times in ten, but another choice of orbitals often changes a share by 10 to 60% of itself, and typically moves a centre by 0.1 eV, or by 0.3 for an early metal's d and 0.7 for a metal's p."}, "notes": ["Our DFT code projects the states on free atoms' orbitals, made orthogonal by Löwdin's method, and our own script averages over energy, so counts and shares are approximate.", "A shell's centre is the mean energy of the middle 80% of its filled states, over all its element's atoms, and its marks are the means around their 10% and 90% points. Its count includes its share of the bonds, so a formally empty shell has one too.", "What a shell has below the lowest energy that is counted, as in the 2s bands of N, O and F, is left out, so its count can be short.", "Energies are from the valence-band top, and states are counted down to −12 eV. A shell may have gaps between its marks, so its centre is a mean and needn't be a level. Weight in a distant band can pull a mark far out, and the centre too.", "In reality the 5f states of Cm are much changed by spin–orbit coupling and by correlation, which are left out, so their figures are only a rough guide.", "The shares of the highest filled and the lowest empty state are means over any states that are degenerate with them. Those within 0.3 eV can differ, since a flatter band nearby can outweigh that state.", "The rest of the states lies in shells that aren't named, such as most elements' outer s, or in no orbital, as between the atoms. Most metals' empty p shells aren't projected on, so their neighbours' counts and shares take in part of that weight.", "The d shells of Lu and Cm are wide enough to take in part of the neighbours' states, so their weight in the filled states can be too high.", "r²SCAN puts Lu's filled 4f levels too high, so their centre is too shallow.", "These states are calculated without spin–orbit coupling, which would split Lu 4f.", "The remaining notes are on the crystal's structure and ground state.", "Nearly all the compounds of Cm from which the hull is built are copies of like elements' compounds, so a missing competing phase is likelier than usual.", "The gap in r²SCAN is typically 20 to 30% too narrow, by our tests.", "With spin–orbit coupling a gap in r²SCAN is usually too narrow, so it needn't be nearer the real one than the gap without.", "r²SCAN can choose the wrong magnetic order, or give one to a crystal that really has none."], "caution": "The crystal's structure or ground state is in some doubt; see the notes after the results.", "structure": {"cell": {"a": 6.365, "b": 10.205, "c": 10.245}, "sites": [["Lu", "2a", 0, 0, 0], ["Cm", "2c", 0.5, 0, 0.5], ["Cm", "4k", 0.25, 0.25, 0.246], ["V", "2b", 0, 0.5, 0], ["V", "2d", 0, 0, 0.5], ["V", "4k", 0.25, 0.25, 0.7587], ["O", "8l", 0.0816, 0.1557, 0.8495], ["O", "8l", 0.0816, 0.3407, 0.6654], ["O", "8l", 0.1705, 0.0916, 0.4092], ["O", "8l", 0.1755, 0.4107, 0.0895]], "relaxed_in": "r²SCAN", "starting_structure": "a guess, made by putting other elements into another crystal's structure, with its cell estimated from like compounds, by learned potentials and a fit to DFT's volumes"}, "values": {"filled_shells": {"Lu 5d": {"electrons_per_atom": 1.1, "centre_eV": -3.36, "lower_mark_eV": -4.5, "upper_mark_eV": -1.8}, "Lu 4f": {"electrons_per_atom": 14.0, "centre_eV": -2.49, "lower_mark_eV": -2.9, "upper_mark_eV": -2.0}, "Cm 6d": {"electrons_per_atom": 1.1, "centre_eV": -3.36, "lower_mark_eV": -4.5, "upper_mark_eV": -1.7}, "Cm 5f": {"electrons_per_atom": 7.1, "centre_eV": -0.49, "lower_mark_eV": -2.1, "upper_mark_eV": -0.1}, "V 3d": {"electrons_per_atom": 2.9, "centre_eV": -3.78, "lower_mark_eV": -4.6, "upper_mark_eV": -2.5}, "O 2p": {"electrons_per_atom": 4.8, "centre_eV": -2.77, "lower_mark_eV": -4.4, "upper_mark_eV": -1.2}}, "shares_within_0.3_eV_of_the_valence_band_top_percent": {"Cm 5f": 77, "O 2p": 20, "V 3d": 1, "Cm 6d": 1, "the rest": 1}, "shares_within_0.3_eV_of_the_conduction_band_bottom_percent": {"V 3d": 69, "Cm 6d": 13, "O 2p": 12, "Lu 5d": 4, "Cm 5f": 1, "the rest": 1}, "shares_of_the_highest_filled_state_percent": {"Cm 5f": 70, "O 2p": 27, "V 3d": 1, "Cm 6d": 1, "the rest": 1}, "shares_of_the_lowest_empty_state_percent": {"V 3d": 71, "Cm 6d": 16, "O 2p": 8, "Lu 5d": 5}, "other_spins_edge_below_the_valence_band_top_eV": 0.17, "other_spins_edge_above_the_conduction_band_bottom_eV": 0.05, "top_and_bottom_have_opposite_spins": false}, "ground_state": {"method": "r²SCAN", "program": "our DFT code", "energy_above_hull_meV_per_atom": 6, "magnetic_order": "ferrimagnetic", "kind_of_order_is_decided_in_this_method": false}, "notes_on_the_results": {"notes": ["The remaining notes are on the crystal's structure and ground state.", "The magnetic order is undecided, since the lowest states are too close to rank with confidence."]}, "run_times": {"this_property": ["Our DFT code, r²SCAN single point with density of states (24 atoms, 75 k-points, 600-point k-mesh for the density of states, spin-polarised): 4.8 min on 16 vCPUs (Intel Xeon)."]}}